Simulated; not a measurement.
{"formula": "Y3RhIn5", "space_group": "P-62m", "property": "orbital make-up of the electronic states", "method": {"name": "r²SCAN, with Löwdin's projections of the states", "program": "our DFT code", "known_error": "In our tests on 61 crystals, our DFT code and VASP agreed within 0.05 eV on a centre and 1 point on a share nine times in ten, but another choice of orbitals often changes a share by 10 to 60% of itself, and typically moves a centre by 0.1 eV, or by 0.3 for an early metal's d and 0.7 for a metal's p."}, "notes": ["Our DFT code projects the states on free atoms' orbitals, made orthogonal by Löwdin's method, and our own script averages over energy, so counts and shares are approximate.", "A shell's centre is the mean energy of the middle 80% of its filled states, over all its element's atoms, and its marks are the means around their 10% and 90% points. Its count includes its share of the bonds, so a formally empty shell has one too.", "Energies are from the Fermi level, and states are counted down to −12 eV, or −17 for Y 4d, In 5s and In 5p. A shell may have gaps between its marks, so its centre is a mean and needn't be a level. Weight in a distant band can pull a mark far out, and the centre too.", "Densities of states are of both spins, and are converged to about 5%, except beside narrow peaks and in dips. Those at the Fermi level are averaged over about 0.1 eV, so beside a steep edge they take in its tail.", "The rest of the states lies in shells that aren't named, such as most elements' outer s, or in no orbital, as between the atoms. Most metals' empty p shells aren't projected on, so their neighbours' counts and shares take in part of that weight.", "The d shell of Y is wide enough to take in part of the neighbours' states, so its weight in the filled states and at the Fermi level can be too high.", "These states are calculated without spin–orbit coupling, which would split In 5p."], "values": {"filled_shells": {"Y 4d": {"electrons_per_atom": 2.0, "centre_eV": -1.88, "lower_mark_eV": -5.7, "upper_mark_eV": -0.4}, "Rh 4d": {"electrons_per_atom": 8.4, "centre_eV": -2.12, "lower_mark_eV": -3.2, "upper_mark_eV": -1.1}, "In 5s": {"electrons_per_atom": 1.0, "centre_eV": -6.04, "lower_mark_eV": -8.2, "upper_mark_eV": -2.6}, "In 5p": {"electrons_per_atom": 2.3, "centre_eV": -2.54, "lower_mark_eV": -6.5, "upper_mark_eV": -0.6}}, "states_at_the_fermi_level_per_eV_per_atom": 0.32, "mean_states_per_eV_per_atom_in_ranges_from_the_fermi_level": {"−1.5 to 0 eV": 0.68, "−0.3 to 0 eV": 0.4, "0 to 0.3 eV": 0.28, "0 to 1.5 eV": 0.4}, "shares_at_the_fermi_level_percent": {"Y 4d": 47, "In 5p": 36, "Rh 4d": 8, "In 5s": 4, "the rest": 5}, "states_at_the_fermi_level_per_eV_per_atom_of_its_element": {"Y 4d": 0.45, "Rh 4d": 0.23, "In 5s": 0.022, "In 5p": 0.21}}, "structure": {"cell": {"a": 7.434, "c": 4.502}, "sites": [["Y", "3f", 0.394, 0, 0], ["Rh", "1a", 0, 0, 0], ["In", "2d", "1/3", "2/3", 0.5], ["In", "3g", 0.7633, 0, 0.5]], "relaxed_in": "r²SCAN", "starting_structure": "a guess, made by putting other elements into another crystal's structure, and relaxing or resizing it with learned potentials"}, "ground_state": {"method": "r²SCAN", "program": "our DFT code", "energy_above_hull_meV_per_atom": 0, "magnetic_order": "none"}, "notes_on_the_results": {"notes": ["Within 1.5 eV of the Fermi level the density of states, per eV and atom and averaged over about 0.1 eV, is highest (1.05) at −0.60 eV. It stays above half of that from −2.98 to −0.33 eV, which reaches beyond those 1.5 eV. Within 1.5 eV of the Fermi level it is lowest (0.26) at +0.30 eV."]}, "run_times": {"this_property": ["Our DFT code, r²SCAN single point with density of states (9 atoms, 288 k-points, 1,500-point k-mesh for the density of states): 25 s on 16 vCPUs (AMD EPYC)."]}}